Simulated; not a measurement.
{"reaction": "IrF6 + GeH4 → IrHF5 + GeH3F", "what": "Exchange of ligands in the gas: F on Ir changes places with H on the Ge of GeH4.", "about": "One reaction of two uncharged molecules in the gas. The first is a precursor for atomic layer or chemical vapour deposition, a fragment of one or the product of its earlier exchanges, and the other a co-reactant, etchant, by-product or radical that it may meet. Such reactions run where doses overlap, and are only analogues of those on a surface. The reaction was listed by rule, so the same pair may react faster in another way, and its molecules may never have been made. Each is taken as a monomer, though some, such as BH3 and many of Al's, dimerise. Formulas show which atoms are joined, and no multiple bonds.", "method": {"program": "PySCF 2.15.1, in Gaussian basis sets with density fitting. Elements beyond Kr have scalar-relativistic core potentials, and lighter ones no relativity.", "search": "The learned potential OrbMol-v2 searched each molecule's shapes, conformers and spins. It sought the path from random guesses with the bonds half made, and by drawing the free molecules together, and followed each saddle down on both sides. Isomers of one complex are taken to interconvert freely.", "structures": "The lowest few forms of each molecule and the lowest path's saddles were relaxed in ωB97X-D3(BJ), in def2-TZVP with def2-SVP on C and H. So were that path's intermediates, and the reactants' complex and the deepest one where the potential binds them by over 34 kJ/mol, in one whole spin. That functional also gave the harmonic vibrations (by finite differences), the dipoles, the Mayer bond orders and the Hirshfeld charges, whose free atoms are spherical, spin-restricted Hartree–Fock ones.", "energies": "Single points on those structures in def2-TZVPD, with no counterpoise correction. ωB97M-V is the main method, and each molecule has the spin that is lowest in it. Open shells are unrestricted, and so is a singlet saddle, pair's complex or molecule with a partly filled d shell, where ωB97X-D3(BJ) finds that lower. Those states were tested for stability only in that functional, from which the others start. The d⁰ molecules of Cr, Ru and Os were tested too, unless a doubt says otherwise, but are taken as open shells only where all four functionals prefer that by 8 kJ/mol or more, since exact exchange favours it. Other singlet molecules are restricted and untested. r²SCAN has no exact exchange, and usually puts barriers too low. Spin–orbit coupling is left out, but for the levels of free O, OH and halogen atoms, which are from separate first-order PBE0 runs in our DFT code.", "CCSD(T)": "On restricted Hartree–Fock orbitals with a frozen core, in def2-TZVPP, plus MP2's change on going to def2-QZVPP. It isn't extrapolated to a complete basis. Transition metals' outer s and p shells, and the d shells of Ga to Br and In to I, are correlated in these valence bases with no counterpoise correction, which overbinds their saddles and complexes (by up to 26 kJ/mol, or 39%, in a few tests in MP2).", "thermal_terms": "Ideal gases at 1 bar, of rigid rotors with unscaled harmonic vibrations, each in one conformer. The entropy of modes under about 100 cm⁻¹ is damped by Grimme's formula. All the methods share these terms."}, "known_errors": ["Against measurements on small molecules, ωB97M-V missed three of our five marks. Its reaction enthalpies are off by 7 kJ/mol on average (8%) in 27 cases with no transition metal, which passed, and by 20 (24%) in 14 with one, which missed. Its 16 rates of abstraction are off threefold on average, which passed. Its 12 other rates are off twentyfold, and their changes between like cases by 106%, which missed. The worst are its only two of transition metals: Ti(NMe2)4 with NH3 is ten million times too slow, for no known reason, and Fe(CO)4 with H2, which changes spin, 20,000 times too fast. Its 20 activation energies are off by 7 kJ/mol (42%), which missed. In that order CCSD(T), which lacks that Ti case, is off by 6%, 16%, elevenfold, eightfold and 21%. Four more cases have no calculated rate. Nearly all the rates are of silanes and germanes, and none is of Mo, W, Ru, Rh or Ir, nor of an exchange between centres, a silylation, an addition to an oxo or a transfer of O.", "In 47 random cases with a rate, most of them small, a separate search from other random starts gave one over ten times higher in 1 (2%), by 300,000 times, and over ten times lower in 2.", "DFT refines only the potential's lowest saddle for a stage, unless that fails. "], "molecules": {"IrF6": {"spin": "quartet", "reacting_bonds": ["Ir–F 1.83 Å, order 0.96"], "charges_e": ["Ir +0.87"], "dipole_D": 0.0, "symmetry_number": 24}, "GeH4": {"spin": "singlet", "reacting_bonds": ["Ge–H 1.53 Å, order 0.96"], "charges_e": ["Ge +0.24"], "dipole_D": 0.0, "symmetry_number": 12}, "IrHF5": {"spin": "quartet", "reacting_bonds": ["Ir–H 1.59 Å, order 0.88"], "charges_e": ["Ir +0.77"], "dipole_D": 2.1, "symmetry_number": 4}, "GeH3F": {"spin": "singlet", "reacting_bonds": ["Ge–F 1.75 Å, order 0.92"], "charges_e": ["Ge +0.41"], "dipole_D": 2.18, "symmetry_number": 3}}, "reaction_enthalpy_at_298_K_kJ_mol": {"ωB97M-V": -70.2, "PW6B95-D3(BJ)": -66.0, "PBE0-D3(BJ)": -61.4, "r²SCAN-D4": -46.7, "CCSD(T)": -71.4, "range": "24.7 kJ/mol, 39% of their mean size", "signs": "agree"}, "of_which_zero_point_kJ_mol": 1.1, "reaction_entropy_at_298_K_J_mol_K": 47.1, "ωB97M-V_reaction_free_energy_at_1_bar_kJ_mol": {"100 °C": -87.5, "200 °C": -91.7, "300 °C": -95.8, "400 °C": -99.8}, "paths": [{"whole_spin": "quartet", "tries": 240, "path": "None was found, which doesn't show that the reaction is slow."}], "doubts": ["An open 5d shell has strong spin–orbit coupling, which is left out, and can move these energies by tens of kJ/mol."], "run_times": ["search over shapes, conformers and spins, with the learned potential OrbMol-v2, 4 runs (5 to 7 atoms): 10 to 36 s each on 4 vCPUs (Intel Xeon).", "ωB97X-D3(BJ) relaxations and vibrations, and single points in four functionals, in PySCF, 2 runs (7 atoms): 3,245 to 5,098 s each on 16 vCPUs (AMD EPYC).", "ωB97X-D3(BJ) relaxations and vibrations, and single points in four functionals, in PySCF, 2 runs (5 atoms): 24 to 65 s each on 4 vCPUs (AMD EPYC, Intel Xeon).", "search for a reaction's path, with the learned potential OrbMol-v2, 2 runs (12 atoms): 222 to 547 s each on 16 vCPUs (AMD EPYC, Intel Xeon).", "ωB97X-D3(BJ) relaxation of a complex, in PySCF (12 atoms): 2,722 s on 16 vCPUs (Intel Xeon).", "CCSD(T) in a triple-zeta basis, and MP2 in that and a quadruple-zeta one, in PySCF, 2 runs (7 atoms): 3,029 to 3,116 s each on 16 vCPUs (AMD EPYC).", "CCSD(T) in a triple-zeta basis, and MP2 in that and a quadruple-zeta one, in PySCF, 2 runs (5 atoms): 44 to 47 s each on 4 vCPUs (AMD EPYC, Intel Xeon)."]}